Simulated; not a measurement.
{"material": "Cmcm InVO₄(011) on C2/m Al₂O₃(100)", "family": "junctions of semiconductors and insulators", "design": {"substrate": "Al2O3 C2/m", "film": "InVO4", "fit": 1}, "method": "One abrupt interface between two stoichiometric slabs in vacuum, at 0 K, with the film strained to the substrate. Indices are on the axes of each space group's standard setting. Each crystal was relaxed beforehand in r²SCAN+rVV10 in VASP. The learned potential PET-MAD ranked its faces and endings, and with D3 chose the arrangement, and but for magnetic metals and some other magnets set the film's thinning and inner displacements and each slab's far face, which DFT holds as they are. r²SCAN+rVV10 in our DFT code (PAW, 480 eV, dipole correction) relaxed up to 6 Å on each side of the interface, and the same atoms of each slab alone, for up to three pairs of endings. The values are those of the pair with the highest work of separation less the cost of its two cuts, which is the potential's less what the bare slabs gain in DFT. Band edges are those of the unstrained bulk crystals in HSE06, plus any spin–orbit shift from r²SCAN in VASP, lined up by the atoms' potentials in each slab's middle, and followed to the interface along any field there.", "check_against_measurements": {"summary": "The valence offsets were compared with published measurements on 103 pairs, whatever face was measured, and the conduction offsets on 40, many of them derived from measured gaps. They were 0.91 and 0.93 eV off (root mean square). Half of the valence offsets were within 0.38 eV, but 19 missed by over 1 eV, and the worst by 3.9 eV. Sorted afterwards, those with a face that is said to be made neutral by a partly filled plane, or with a warning of a field, did no better than predicting no change, and those with a gap of over 6 eV were about 1.2 eV off. The work and the dipole are unchecked. About a fifth of the library was added after this comparison: most of its magnets, ordered alloys and semimetals, every crystal of over 24 atoms, and those with Pr, Nd or a noble gas.", "properties": {"valence offset": {"bar": "missed, with a mean error in a change of 0.92 eV, against a bar of 0.35 and 1.76 for predicting no change", "least_change_taken_as_resolved": "0.95 eV"}, "conduction offset": {"bar": "missed, with a mean error in a change of 0.70 eV, against a bar of 0.35 and 1.42 for predicting no change", "least_change_taken_as_resolved": "0.95 eV"}}}, "known_limit": "Our DFT code often warns that a k-mesh, which is shifted off Γ, lacks the crystal's symmetry. For 107 bulk crystals with that warning, the HSE06 gaps were within 0.1 eV of VASP's. Its effect on the slabs is untested.", "warnings": ["Nothing tests how far the two crystals would react in time, or whether this interface could be grown. Other faces, endings or oxygen contents can give very different values."], "caution": "Some of these results are doubtful; see the notes after them.", "substrate": {"formula": "Al2O3", "space_group": "C2/m", "lattice_lengths_A": [11.754, 2.903, 5.61], "face": "(100)", "cells_in_the_ending": 1, "outer_planes_before_relaxing": "AlO₂, Al at 0.9 Å, O₂ at 2.0 Å", "on_the_relaxed_bare_face": "each element's outermost atom lies at a depth of 0.0 Å for O and 0.3 Å for Al", "hse06_gap_eV": 6.64, "r2scan_rvv10_gap_without_spin_orbit_coupling_eV": 5.57, "spin_orbit_coupling_included": false, "bare_ionisation_energy_eV": 7.94, "bare_electron_affinity_eV": 1.3}, "film": {"formula": "InVO4", "space_group": "Cmcm", "lattice_lengths_A": [5.751, 8.446, 6.621], "face": "(011)", "cells_in_the_ending": 1, "outer_planes_before_relaxing": "O₄, V at 0.6 Å, In₂ at 1.2 Å, V at 1.8 Å (the cut goes through a plane of O₆, and leaves it partly filled, with O₄)", "on_the_relaxed_bare_face": "each element's outermost atom lies at a depth of 0.0 Å for O, 0.8 Å for V and 1.3 Å for In", "note": "The lattice lengths are the unstrained crystal's, and the bare levels the strained film's.", "hse06_gap_eV": 4.65, "r2scan_rvv10_gap_without_spin_orbit_coupling_eV": 3.53, "spin_orbit_coupling_included": true, "bare_ionisation_energy_eV": 8.92, "bare_electron_affinity_eV": 4.28}, "fit": "1 cell of InVO₄(011) on 4 of Al₂O₃(100), with [100] along [010], in 65.1 Å² and 244 atoms; the film is strained by +4.5% and +0.9% in the plane and −1.5% along its normal", "values": {"valence_offset_eV": -0.87, "conduction_offset_eV": -2.86, "work_of_separation_J_per_m2": 0.63, "shortest_distance_across_A": 1.95, "interface_dipole_eV": 0.12, "alignment": "staggered (type II), with the lower conduction edge in InVO₄ and the higher valence edge in Al₂O₃"}, "standard_errors": {}, "definitions": {"valence_offset_eV": "The film's valence edge less the substrate's.", "conduction_offset_eV": "The film's conduction edge less the substrate's.", "work_of_separation_J_per_m2": "The energy to part the interface into two relaxed slabs, with the film still strained.", "shortest_distance_across_A": "The shortest distance between an atom of the substrate and one of the film.", "interface_dipole_eV": "How far joining raises the film's levels against the substrate's, from where a common vacuum level puts them."}, "search": ["the learned potential PET-MAD, with D3's dispersion, relaxed 32 placings, and has a work of separation of 0.57 J/m² for this one", "Al₂O₃ ends, before relaxing and in one cell of its face, in AlO₂, Al at 0.9 Å, O₂ at 2.0 Å", "InVO₄ ends, before relaxing and in one cell of its face, in O₄, V at 0.6 Å, In₂ at 1.2 Å, V at 1.8 Å (the cut goes through a plane of O₆, and leaves it partly filled, with O₄)"], "other_endings": [], "bonding": "shortest distance across 1.95 Å (O–Al, the film's atom first); contacts within 1.17 times their covalent radii and 0.7 Å of both atoms' shortest: O–Al 3.1 per nm² at 1.95 Å, V–O 1.5 per nm² at 2.46 Å", "structure": {"cell_A": [[5.806, 0.0, 0.0], [0.0, 11.219, 0.0], [0.0, 0.0, 53.76]], "symbols": "O O Al Al O O Al Al O O O O Al Al O O Al Al O O O O Al Al O O Al Al O O O O Al Al O O Al Al O O O O Al Al O O Al Al O O O O Al Al O O Al Al O O O O Al Al O O Al Al O O O O Al Al O O Al Al O O O O Al Al O O Al Al O O O O Al Al O O Al Al O O O O Al Al O O Al Al O O O O Al Al O O Al Al O O O O Al Al O O Al Al O O O O Al Al O O Al Al O O O O Al Al O O Al Al O O O O Al Al O O Al Al O O O O O O V In In V O O O O O O O O V In In V O O O O O O O O V In In V O O O O O O O O V In In V O O O O O O O O V In In V O O O O O O O O V In In V O O O O O O O O V In In V O O O O", "substrate_atoms": 160, "positions_from_the_learned_potential_A": [[1.45, 1.14, 6.57], [1.45, 4.31, 6.6], [0.0, 5.53, 6.83], [1.45, 2.72, 7.41], [0.0, 2.7, 8.43], [0.0, 5.56, 8.65], [1.45, 5.52, 9.62], [0.0, 2.8, 10.31], [1.45, 3.97, 10.4], [1.45, 1.45, 10.5], [0.0, 2.64, 12.25], [2.9, 0.11, 12.38], [1.45, 1.28, 12.42], [0.0, 4.16, 13.19], [1.45, 4.11, 14.17], [1.45, 1.41, 14.28], [0.0, 1.36, 15.26], [1.45, 4.23, 16.03], [0.0, 5.41, 16.07], [2.9, 2.88, 16.2], [1.45, 4.06, 17.95], [1.45, 1.53, 18.08], [0.0, 2.71, 18.12], [1.45, 5.59, 18.89], [0.0, 5.54, 19.87], [0.0, 2.83, 19.98], [1.45, 2.78, 20.96], [0.0, 0.05, 21.73], [1.45, 1.23, 21.77], [1.45, 4.31, 21.9], [0.0, 5.49, 23.65], [2.91, 2.98, 23.74], [1.45, 4.16, 23.84], [0.0, 1.42, 24.5], [1.45, 1.37, 25.48], [1.43, 4.21, 25.71], [2.91, 4.23, 26.7], [1.44, 1.43, 27.28], [2.9, 2.6, 27.44], [2.9, 0.22, 27.67], [1.45, 6.75, 6.57], [1.45, 9.92, 6.6], [0.0, 11.14, 6.83], [1.45, 8.33, 7.41], [0.0, 8.31, 8.43], [0.0, 11.17, 8.65], [1.45, 11.13, 9.62], [0.0, 8.41, 10.31], [1.45, 9.57, 10.4], [1.45, 7.06, 10.5], [0.0, 8.25, 12.25], [2.9, 5.72, 12.38], [1.45, 6.89, 12.42], [0.0, 9.77, 13.19], [1.45, 9.72, 14.17], [1.45, 7.02, 14.28], [0.0, 6.97, 15.26], [1.45, 9.84, 16.03], [0.0, 11.02, 16.07], [2.9, 8.49, 16.2], [1.45, 9.67, 17.95], [1.45, 7.14, 18.08], [0.0, 8.32, 18.12], [1.45, 11.2, 18.89], [0.0, 11.15, 19.87], [0.0, 8.44, 19.98], [1.45, 8.39, 20.96], [0.0, 5.66, 21.73], [1.45, 6.84, 21.77], [1.45, 9.92, 21.9], [0.0, 11.09, 23.63], [2.9, 8.56, 23.8], [1.46, 9.74, 23.86], [0.0, 7.03, 24.57], [1.42, 6.98, 25.56], [1.47, 9.91, 25.73], [2.91, 9.86, 26.76], [1.46, 7.02, 27.44], [2.9, 8.27, 27.5], [2.91, 5.83, 27.37], [4.35, 1.14, 6.57], [4.35, 4.31, 6.6], [2.9, 5.53, 6.83], [4.36, 2.72, 7.41], [2.9, 2.7, 8.43], [2.9, 5.56, 8.65], [4.35, 5.52, 9.62], [2.9, 2.8, 10.31], [4.36, 3.97, 10.4], [4.36, 1.45, 10.5], [2.9, 2.64, 12.25], [5.81, 0.11, 12.38], [4.35, 1.28, 12.42], [2.9, 4.16, 13.19], [4.35, 4.11, 14.17], [4.35, 1.41, 14.28], [2.9, 1.36, 15.26], [4.35, 4.23, 16.03], [2.9, 5.41, 16.07], [5.81, 2.88, 16.2], [4.35, 4.06, 17.95], [4.35, 1.53, 18.08], [2.9, 2.71, 18.12], [4.35, 5.59, 18.89], [2.9, 5.54, 19.87], [2.9, 2.83, 19.98], [4.35, 2.78, 20.96], [2.9, 0.05, 21.73], [4.35, 1.23, 21.77], [4.35, 4.31, 21.9], [2.9, 5.49, 23.67], [0.0, 2.97, 23.72], [4.36, 4.16, 23.84], [2.91, 1.42, 24.52], [4.37, 1.37, 25.48], [4.38, 4.21, 25.71], [0.0, 4.2, 26.73], [4.37, 1.43, 27.28], [0.0, 2.63, 27.57], [0.0, 0.19, 27.6], [4.35, 6.75, 6.57], [4.35, 9.92, 6.6], [2.9, 11.14, 6.83], [4.36, 8.33, 7.41], [2.9, 8.31, 8.43], [2.9, 11.17, 8.65], [4.35, 11.13, 9.62], [2.9, 8.41, 10.31], [4.36, 9.57, 10.4], [4.36, 7.06, 10.5], [2.9, 8.25, 12.25], [5.81, 5.72, 12.38], [4.35, 6.89, 12.42], [2.9, 9.77, 13.19], [4.35, 9.72, 14.17], [4.35, 7.02, 14.28], [2.9, 6.97, 15.26], [4.35, 9.84, 16.03], [2.9, 11.02, 16.07], [5.81, 8.49, 16.2], [4.35, 9.67, 17.95], [4.35, 7.14, 18.08], [2.9, 8.32, 18.12], [4.35, 11.2, 18.89], [2.9, 11.15, 19.87], [2.9, 8.44, 19.98], [4.35, 8.39, 20.96], [2.9, 5.66, 21.73], [4.35, 6.84, 21.77], [4.35, 9.92, 21.9], [2.9, 11.09, 23.64], [0.0, 8.59, 23.78], [4.35, 9.74, 23.86], [2.91, 7.01, 24.64], [4.39, 6.98, 25.56], [4.34, 9.91, 25.73], [0.0, 9.82, 26.72], [4.36, 7.01, 27.44], [0.0, 8.24, 27.47], [0.0, 5.67, 27.74], [1.53, 3.24, 46.88], [4.3, 3.24, 46.88], [2.91, 0.65, 46.94], [2.91, 6.05, 47.19], [2.91, 2.36, 46.42], [0.01, 4.25, 45.88], [2.91, 10.21, 45.8], [2.91, 6.47, 45.67], [2.91, 2.35, 44.74], [2.91, 8.22, 45.59], [4.45, 5.76, 44.97], [1.39, 5.76, 44.97], [4.34, 10.89, 44.38], [1.49, 10.9, 44.38], [0.01, 8.5, 44.33], [0.01, 2.77, 44.35], [0.01, 10.08, 43.82], [2.91, 0.95, 43.23], [0.01, 6.52, 43.42], [0.01, 2.97, 42.71], [0.01, 10.14, 42.17], [0.01, 4.6, 42.41], [1.49, 2.18, 42.1], [4.34, 2.18, 42.1], [1.42, 7.33, 41.92], [4.41, 7.33, 41.92], [2.92, 4.95, 41.76], [2.91, 10.63, 41.8], [2.91, 6.54, 41.31], [0.01, 8.61, 40.73], [2.91, 3.0, 40.73], [2.91, 10.69, 40.14], [2.91, 6.62, 39.64], [2.91, 1.05, 39.67], [4.41, 9.9, 39.57], [1.42, 9.89, 39.57], [4.32, 3.86, 39.32], [1.51, 3.86, 39.32], [0.01, 1.49, 39.22], [0.01, 7.14, 39.24], [0.01, 3.07, 38.74], [2.91, 5.14, 38.16], [0.01, 10.75, 38.16], [0.01, 7.22, 37.58], [0.01, 3.15, 37.08], [0.01, 8.8, 37.1], [1.51, 6.42, 37.0], [4.33, 6.42, 37.0], [1.42, 0.38, 36.75], [4.41, 0.38, 36.76], [2.91, 9.23, 36.65], [2.91, 3.66, 36.68], [2.91, 10.81, 36.18], [0.01, 1.67, 35.59], [2.91, 7.27, 35.59], [2.91, 3.74, 35.01], [2.91, 10.87, 34.51], [2.92, 5.33, 34.55], [4.4, 2.94, 34.41], [1.43, 2.94, 34.41], [4.33, 8.09, 34.17], [1.49, 8.09, 34.17], [0.01, 5.68, 34.02], [0.01, 0.14, 34.15], [0.01, 7.28, 33.57], [2.91, 9.34, 33.08], [0.01, 3.79, 32.98], [0.01, 0.22, 32.5], [0.01, 7.33, 31.92], [0.01, 1.81, 32.01], [1.49, 10.63, 31.94], [4.33, 10.63, 31.94], [1.37, 4.56, 31.45], [4.46, 4.56, 31.45], [2.91, 2.13, 30.85], [2.91, 7.85, 31.59], [2.91, 3.87, 30.83], [0.01, 5.89, 30.29], [2.91, 0.18, 30.55], [2.91, 7.96, 29.94], [2.91, 4.34, 29.33], [2.91, 9.64, 29.63], [4.31, 7.07, 29.4], [1.51, 7.07, 29.4]], "relaxed_positions_A": [[1.45, 1.14, 6.57], [1.45, 4.31, 6.6], [0.0, 5.53, 6.83], [1.45, 2.72, 7.41], [0.0, 2.7, 8.43], [0.0, 5.56, 8.65], [1.45, 5.52, 9.62], [0.0, 2.8, 10.31], [1.45, 3.97, 10.4], [1.45, 1.45, 10.5], [0.0, 2.64, 12.25], [2.9, 0.11, 12.38], [1.45, 1.28, 12.42], [0.0, 4.16, 13.19], [1.45, 4.11, 14.17], [1.45, 1.41, 14.28], [0.0, 1.36, 15.26], [1.45, 4.23, 16.03], [0.0, 5.41, 16.07], [2.9, 2.88, 16.2], [1.45, 4.06, 17.95], [1.45, 1.53, 18.08], [0.0, 2.71, 18.12], [1.45, 5.59, 18.89], [0.0, 5.54, 19.87], [0.0, 2.83, 19.98], [1.45, 2.78, 20.96], [0.0, 0.05, 21.73], [1.45, 1.23, 21.77], [1.45, 4.31, 21.9], [0.0, 5.49, 23.66], [2.9, 2.98, 23.76], [1.45, 4.15, 23.84], [-0.0, 1.41, 24.51], [1.45, 1.36, 25.49], [1.43, 4.2, 25.71], [2.9, 4.22, 26.7], [1.44, 1.43, 27.29], [2.9, 2.59, 27.44], [2.9, 0.21, 27.72], [1.45, 6.75, 6.57], [1.45, 9.92, 6.6], [0.0, 11.14, 6.83], [1.45, 8.33, 7.41], [0.0, 8.31, 8.43], [0.0, 11.17, 8.65], [1.45, 11.13, 9.62], [0.0, 8.41, 10.31], [1.45, 9.57, 10.4], [1.45, 7.06, 10.5], [0.0, 8.25, 12.25], [2.9, 5.72, 12.38], [1.45, 6.89, 12.42], [0.0, 9.77, 13.19], [1.45, 9.72, 14.17], [1.45, 7.02, 14.28], [0.0, 6.97, 15.26], [1.45, 9.84, 16.03], [0.0, 11.02, 16.07], [2.9, 8.49, 16.2], [1.45, 9.67, 17.95], [1.45, 7.14, 18.08], [0.0, 8.32, 18.12], [1.45, 11.2, 18.89], [0.0, 11.15, 19.87], [0.0, 8.44, 19.98], [1.45, 8.39, 20.96], [0.0, 5.66, 21.73], [1.45, 6.84, 21.77], [1.45, 9.92, 21.9], [-0.0, 11.09, 23.65], [2.9, 8.57, 23.83], [1.46, 9.74, 23.86], [0.0, 7.03, 24.58], [1.42, 6.97, 25.57], [1.47, 9.91, 25.75], [2.9, 9.85, 26.77], [1.46, 7.01, 27.44], [2.9, 8.26, 27.52], [2.9, 5.82, 27.38], [4.35, 1.14, 6.57], [4.35, 4.31, 6.6], [2.9, 5.53, 6.83], [4.36, 2.72, 7.41], [2.9, 2.7, 8.43], [2.9, 5.56, 8.65], [4.35, 5.52, 9.62], [2.9, 2.8, 10.31], [4.36, 3.97, 10.4], [4.36, 1.45, 10.5], [2.9, 2.64, 12.25], [5.81, 0.11, 12.38], [4.35, 1.28, 12.42], [2.9, 4.16, 13.19], [4.35, 4.11, 14.17], [4.35, 1.41, 14.28], [2.9, 1.36, 15.26], [4.35, 4.23, 16.03], [2.9, 5.41, 16.07], [5.81, 2.88, 16.2], [4.35, 4.06, 17.95], [4.35, 1.53, 18.08], [2.9, 2.71, 18.12], [4.35, 5.59, 18.89], [2.9, 5.54, 19.87], [2.9, 2.83, 19.98], [4.35, 2.78, 20.96], [2.9, 0.05, 21.73], [4.35, 1.23, 21.77], [4.35, 4.31, 21.9], [2.9, 5.49, 23.68], [-0.0, 2.97, 23.74], [4.36, 4.15, 23.84], [2.9, 1.42, 24.53], [4.36, 1.36, 25.49], [4.38, 4.2, 25.71], [0.0, 4.2, 26.73], [4.37, 1.43, 27.29], [-0.0, 2.63, 27.58], [-0.0, 0.19, 27.61], [4.35, 6.75, 6.57], [4.35, 9.92, 6.6], [2.9, 11.14, 6.83], [4.36, 8.33, 7.41], [2.9, 8.31, 8.43], [2.9, 11.17, 8.65], [4.35, 11.13, 9.62], [2.9, 8.41, 10.31], [4.36, 9.57, 10.4], [4.36, 7.06, 10.5], [2.9, 8.25, 12.25], [5.81, 5.72, 12.38], [4.35, 6.89, 12.42], [2.9, 9.77, 13.19], [4.35, 9.72, 14.17], [4.35, 7.02, 14.28], [2.9, 6.97, 15.26], [4.35, 9.84, 16.03], [2.9, 11.02, 16.07], [5.81, 8.49, 16.2], [4.35, 9.67, 17.95], [4.35, 7.14, 18.08], [2.9, 8.32, 18.12], [4.35, 11.2, 18.89], [2.9, 11.15, 19.87], [2.9, 8.44, 19.98], [4.35, 8.39, 20.96], [2.9, 5.66, 21.73], [4.35, 6.84, 21.77], [4.35, 9.92, 21.9], [2.9, 11.09, 23.65], [0.0, 8.59, 23.81], [4.35, 9.74, 23.86], [2.9, 7.01, 24.65], [4.38, 6.97, 25.57], [4.34, 9.91, 25.75], [0.0, 9.82, 26.73], [4.35, 7.01, 27.44], [0.0, 8.23, 27.47], [0.0, 5.67, 27.75], [1.52, 3.28, 46.82], [4.29, 3.28, 46.82], [2.91, 0.69, 46.87], [2.91, 6.08, 47.13], [2.91, 2.4, 46.35], [0.01, 4.28, 45.82], [2.91, 10.25, 45.74], [2.91, 6.5, 45.61], [2.91, 2.39, 44.68], [2.91, 8.26, 45.52], [4.44, 5.8, 44.91], [1.38, 5.8, 44.9], [4.34, 10.93, 44.32], [1.48, 10.93, 44.32], [0.01, 8.54, 44.27], [0.01, 2.81, 44.29], [0.01, 10.12, 43.76], [2.91, 0.99, 43.17], [0.01, 6.56, 43.36], [0.01, 3.0, 42.65], [0.01, 10.18, 42.1], [0.01, 4.64, 42.34], [1.49, 2.22, 42.04], [4.33, 2.22, 42.04], [1.42, 7.37, 41.86], [4.4, 7.37, 41.86], [2.91, 4.99, 41.69], [2.91, 10.66, 41.74], [2.91, 6.58, 41.25], [0.01, 8.65, 40.66], [2.91, 3.04, 40.66], [2.91, 10.73, 40.08], [2.91, 6.66, 39.58], [2.91, 1.09, 39.6], [4.4, 9.93, 39.51], [1.42, 9.93, 39.5], [4.32, 3.9, 39.26], [1.5, 3.9, 39.26], [0.01, 1.53, 39.16], [0.01, 7.17, 39.18], [0.01, 3.1, 38.68], [2.91, 5.18, 38.1], [0.01, 10.79, 38.1], [0.01, 7.25, 37.51], [0.01, 3.18, 37.01], [0.01, 8.83, 37.04], [1.5, 6.46, 36.94], [4.32, 6.46, 36.94], [1.42, 0.42, 36.69], [4.4, 0.42, 36.69], [2.91, 9.27, 36.59], [2.91, 3.7, 36.62], [2.91, 10.85, 36.12], [0.01, 1.7, 35.53], [2.91, 7.31, 35.53], [2.91, 3.78, 34.95], [2.91, 10.91, 34.45], [2.91, 5.37, 34.49], [4.39, 2.97, 34.36], [1.43, 2.97, 34.36], [4.34, 8.13, 34.13], [1.49, 8.14, 34.13], [0.01, 5.72, 33.98], [0.01, 0.18, 34.1], [0.01, 7.32, 33.53], [2.91, 9.38, 33.01], [0.01, 3.82, 32.94], [0.01, 0.25, 32.44], [0.01, 7.37, 31.88], [0.01, 1.84, 31.96], [1.48, 10.67, 31.87], [4.34, 10.67, 31.87], [1.37, 4.58, 31.44], [4.45, 4.58, 31.45], [2.91, 2.15, 30.86], [2.91, 7.81, 31.61], [2.91, 3.89, 30.82], [0.0, 5.89, 30.28], [2.91, 0.21, 30.46], [2.91, 7.94, 29.95], [2.92, 4.32, 29.31], [2.91, 9.61, 29.65], [4.3, 7.05, 29.39], [1.51, 7.06, 29.39]], "largest_force_eV_per_A": 0.049}, "notes_on_the_results": {"warnings": ["InVO₄'s bare levels, and so the dipole, are those of its partly filled plane, and may be far from a real surface's. So may the line-up, where the crystals hardly bond."]}, "run_times": ["structure search with the learned potential PET-MAD and D3 (244 atoms): 603 s on 16 vCPUs (Intel Xeon).", "r²SCAN+rVV10 potentials and edges of a bulk crystal in our DFT code, 2 runs (10 to 12 atoms): 5 to 9 s each on 16 vCPUs (AMD EPYC, Intel Xeon).", "HSE06 band edges of a bulk crystal in our DFT code, 2 runs (10 to 12 atoms): 11 to 27 s each on 16 vCPUs (Intel Xeon).", "r²SCAN+rVV10 relaxation of a slab in our DFT code, 3 runs (84 to 244 atoms): 58 to 744 s each on 16 vCPUs (AMD EPYC, Intel Xeon).", "r²SCAN+rVV10 single point of a slab in our DFT code, 3 runs (84 to 244 atoms): 49 to 219 s each on 16 vCPUs (Intel Xeon)."]}